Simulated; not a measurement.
{"formula": "Zr3Ru4Sb", "space_group": "R-3m", "property": "plasma frequency and Fermi velocity", "method": {"name": "r²SCAN", "program": "The DFT code and BoltzTraP2 26.3.1", "known_error": "In our tests on 28 metals, its plasma frequencies missed the measured ones by 13% in the median and were mostly too high, most of all in the magnets Fe and FeSn, at 1.7 and 2.6 times the measured."}, "notes": ["BoltzTraP2 interpolated the bands from 144 irreducible k-points. The sums over the Fermi surface are at 300 K, without spin–orbit coupling. The plasma frequency is Drude's, unscreened. All electrons are taken to have one mean free path λ, which isn't calculated. Correlations that make electrons heavier are left out.", "These are the figures of the magnetic order that is given, and can change much with that order.", "The remaining notes are on the crystal's structure and ground state.", "The magnetic orders were compared without spin–orbit coupling, which is strong on Ru, and can change which is lowest."], "caution": "The crystal's structure or ground state is in some doubt; see the notes after the results.", "values": {"plasma_frequency_eV": 2.46, "rms_fermi_velocity_1e5_m_per_s": 2.57, "resistivity_times_mean_free_path_1e-16_ohm_m2": 24.8, "lowest_plasma_frequency_eV": 2.44, "highest_plasma_frequency_eV": 2.49, "resistivity_times_mean_free_path_along_best_axis_1e-16_ohm_m2": 22.3, "resistivity_times_mean_free_path_along_worst_axis_1e-16_ohm_m2": 26.3, "spin_polarisation_of_current_percent": 46}, "structure": {"cell": {"a": 4.574, "c": 22.631}, "sites": [["Zr", "3a", 0, 0, 0], ["Zr", "6c", 0, 0, 0.2479], ["Ru", "6c", 0, 0, 0.123], ["Ru", "6c", 0, 0, 0.3744], ["Sb", "3b", 0, 0, 0.5]], "relaxed_in": "r²SCAN", "starting_structure": "a guess, made by putting other elements into another crystal's structure, and relaxing or resizing it with learned potentials"}, "ground_state": {"method": "r²SCAN", "program": "dft", "energy_above_hull_meV_per_atom": 57, "magnetic_order": "ferromagnetic"}, "notes_on_the_results": {"notes": ["The plasma frequency is 2.44 eV in the ab plane and 2.49 along c, with a root mean square of 2.46.", "The resistivity times λ is 26.3 × 10⁻¹⁶ Ω m² in the ab plane and 22.3 along c, with a harmonic mean of 24.8.", "The mean plasma frequency is 2.10 eV for the majority spin and 1.28 eV for the minority spin, which add in squares. In these sums the two spins have 0.56 and 0.04 states per eV and atom, with root-mean-square velocities of 2.27 and 5.07 × 10⁵ m/s. With one relaxation time, the current's spin polarisation is 46%, in favour of the majority spin.", "The remaining notes are on the crystal's structure and ground state.", "DFT often gives a metal weak moments that the real one lacks, so this one's may not be real."]}, "run_times": {"this_property": ["r²SCAN single point with band energies, 3 runs (8 atoms, 864 k-points, spin-polarised): from 15 s (bands at 58 k-points) to 25 s (bands at 320 k-points) on 16 vCPUs (AMD EPYC), summing to 57 s.", "BoltzTraP2, band interpolation and Boltzmann transport, 2 runs (8 atoms, 6 bands): 4 s (58 irreducible k-points) and 4 s (144 irreducible k-points) on 4 vCPUs (AMD EPYC).", "Together these used 16 vCPU-minutes."]}}